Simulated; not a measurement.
{"series": "The wires of PtSi (MnP type) along [010]", "what_changes": "the diameter, and with it the cross-section's shape and any surplus element", "about": "These values are gathered from the members' own records, and the series may have further members that aren't given here. A pair of members is compared in the methods that have both. The methods disagree on it if two put it in opposite orders, each by more than any stated margin, and it's otherwise too close to tell if one is within that margin. Signs are counted likewise. A percentage is null where the mean size is within the margin. Agreement between methods doesn't show that they're right.", "quantities": [{"quantity": "the ballistic conductance per area along [010], in 1/(fΩ m²)", "methods_and_checks": ["Plane-wave DFT in VASP, for perfect, free-standing cuts through the crystal, relaxed in r²SCAN in their shortest repeat, and scaled to each other method's lattice. PBEsol+SOC has spin–orbit coupling. Sizes are nominal. The ballistic conductance counts the open channels at 300 K, and isn't a resistivity. It hasn't been checked against measurements."], "members": [{"member": "0.46 nm, of Pt2Si2", "note": "The density hadn't fully settled in the relaxation's last step, so the structure and the moments that are listed with it are less sure. It has moments in r²SCAN, unlike the bulk in these runs. r²SCAN tends to overestimate a metal's moments, so they may be too large or spurious. The methods differ by over half on the largest moment, which is part of their spread. Its moments gain only 27 meV, on few k-points, and weren't checked on denser ones, which removed some such gains in other wires. In PBEsol two starts ended in different states of the spins. ", "r²SCAN": 1.27, "PBEsol": 2.11, "RPBE": 1.35, "PBEsol+SOC": 1.97}, {"member": "0.57 nm, of Pt3Si3", "note": "It has moments in r²SCAN, unlike the bulk in these runs. r²SCAN tends to overestimate a metal's moments, so they may be too large or spurious. Only r²SCAN's values are of a state with spin, as the other methods' final runs have none, which is part of their spread. In r²SCAN two starts ended in different states of the spins, and this is the lowest that we found.", "r²SCAN": 0.882, "PBEsol": 0.97, "RPBE": 0.9, "PBEsol+SOC": 0.858}, {"member": "0.86 nm, of Pt7Si7", "note": "An atom moved by 1.0 Å from the ideal cut, so this has partly rebuilt itself, and may no longer have the named faces or the crystal's packing.", "r²SCAN": 0.415, "PBEsol": 0.44, "RPBE": 0.405, "PBEsol+SOC": 0.417}, {"member": "1.03 nm, of Pt10Si10", "r²SCAN": 0.566, "PBEsol": 0.584, "RPBE": 0.541, "PBEsol+SOC": 0.459}, {"member": "1.35 nm, of Pt17Si17", "r²SCAN": 0.49, "PBEsol": 0.502, "RPBE": 0.492, "PBEsol+SOC": 0.458}], "agreement": {"margin": 0.01, "all methods": {"on_each_member's_sign": {"agree": 5, "disagree": 0}, "on_each_pair's_order": {"agree": 9, "disagree": 0, "too_close_to_tell": 1}}, "PBEsol against r²SCAN": {"on_each_member's_sign": {"agree": 5, "disagree": 0}, "on_each_pair's_order": {"agree": 10, "disagree": 0}, "mean_difference": 0.197, "mean_absolute_difference_as_percent_of_the_mean_size": 27.1, "mean_absolute_difference_in_changes_between_members_as_percent_of_their_mean_size": 82.1}, "RPBE against r²SCAN": {"on_each_member's_sign": {"agree": 5, "disagree": 0}, "on_each_pair's_order": {"agree": 10, "disagree": 0}, "mean_difference": 0.013, "mean_absolute_difference_as_percent_of_the_mean_size": 3.7, "mean_absolute_difference_in_changes_between_members_as_percent_of_their_mean_size": 11.3}, "PBEsol+SOC against r²SCAN": {"on_each_member's_sign": {"agree": 5, "disagree": 0}, "on_each_pair's_order": {"agree": 9, "disagree": 0, "too_close_to_tell": 1}, "mean_difference": 0.108, "mean_absolute_difference_as_percent_of_the_mean_size": 23.9, "mean_absolute_difference_in_changes_between_members_as_percent_of_their_mean_size": 78.4}}}, {"quantity": "the excess energy over the bulk and any surplus element, for the nominal surface, in J/m²", "methods_and_checks": ["Plane-wave DFT in VASP, for perfect, free-standing cuts through the crystal, relaxed in r²SCAN in their shortest repeat, and scaled to each other method's lattice. PBEsol+SOC has spin–orbit coupling. Sizes are nominal. The ballistic conductance counts the open channels at 300 K, and isn't a resistivity. It hasn't been checked against measurements."], "members": [{"member": "0.46 nm, of Pt2Si2", "note": "The density hadn't fully settled in the relaxation's last step, so the structure and the moments that are listed with it are less sure. It has moments in r²SCAN, unlike the bulk in these runs. r²SCAN tends to overestimate a metal's moments, so they may be too large or spurious. The methods differ by over half on the largest moment, which is part of their spread. Its moments gain only 27 meV, on few k-points, and weren't checked on denser ones, which removed some such gains in other wires. In PBEsol two starts ended in different states of the spins. ", "r²SCAN": 1.67, "PBEsol": 1.85, "RPBE": 1.26}, {"member": "0.57 nm, of Pt3Si3", "note": "It has moments in r²SCAN, unlike the bulk in these runs. r²SCAN tends to overestimate a metal's moments, so they may be too large or spurious. Only r²SCAN's values are of a state with spin, as the other methods' final runs have none, which is part of their spread. In r²SCAN two starts ended in different states of the spins, and this is the lowest that we found.", "r²SCAN": 1.61, "PBEsol": 1.76, "RPBE": 1.2}, {"member": "0.86 nm, of Pt7Si7", "note": "An atom moved by 1.0 Å from the ideal cut, so this has partly rebuilt itself, and may no longer have the named faces or the crystal's packing.", "r²SCAN": 1.67, "PBEsol": 1.86, "RPBE": 1.3}, {"member": "1.03 nm, of Pt10Si10", "r²SCAN": 1.75, "PBEsol": 1.9, "RPBE": 1.37}, {"member": "1.35 nm, of Pt17Si17", "r²SCAN": 1.72, "PBEsol": 1.88, "RPBE": 1.34}], "agreement": {"margin": 0.03, "all methods": {"on_each_member's_sign": {"agree": 5, "disagree": 0}, "on_each_pair's_order": {"agree": 6, "disagree": 0, "too_close_to_tell": 4}}, "PBEsol against r²SCAN": {"on_each_member's_sign": {"agree": 5, "disagree": 0}, "on_each_pair's_order": {"agree": 6, "disagree": 0, "too_close_to_tell": 4}, "mean_difference": 0.166, "mean_absolute_difference_as_percent_of_the_mean_size": 9.9, "mean_absolute_difference_in_changes_between_members_as_percent_of_their_mean_size": 33.3}, "RPBE against r²SCAN": {"on_each_member's_sign": {"agree": 5, "disagree": 0}, "on_each_pair's_order": {"agree": 8, "disagree": 0, "too_close_to_tell": 2}, "mean_difference": -0.39, "mean_absolute_difference_as_percent_of_the_mean_size": 23.2, "mean_absolute_difference_in_changes_between_members_as_percent_of_their_mean_size": 33.3}}}]}